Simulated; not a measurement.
{"formula": "Mg5Ga3", "space_group": "I4/mcm", "property": "Bader charges", "method": {"name": "r²SCAN, with Bader's analysis of the density", "program": "our DFT code", "known_error": "In our tests on over 100 crystals, our DFT code's and VASP's mean charges of an element differed by 0.01 e in the median, and by about 0.3 e at most, in perchlorates, where our DFT code's match a calculation with all the electrons."}, "notes": ["Sites are numbered by element in the order of the structure's list, and are given only where an element's atoms differ by 0.05 e or more.", "A Bader charge is not an oxidation state: in a salt it's usually smaller, and in an alloy it also counts how the atoms share the space.", "Our own script averages the atoms' charges, and gives any maximum of the density on a bond between two like atoms of a non-metal or metalloid to those atoms.", "Electrons between the atoms, as in an electride, count as an atom's unless the density has a maximum there."], "values": {"mean_charges_e": {"Mg": 1.44, "Ga": -2.4}, "charges_of_unlike_sites_e": {"Mg1": 1.49, "Mg2": 1.43, "Ga1": -2.86, "Ga2": -2.16}, "mean_basin_volumes_Å3": {"Mg": 8.2, "Ga": 39.8}}, "structure": {"cell": {"a": 6.972, "c": 13.219}, "sites": [["Mg", "4c", 0, 0, 0], ["Mg", "16l", 0.1684, 0.6684, 0.1505], ["Ga", "4a", 0, 0, 0.25], ["Ga", "8h", 0.3722, 0.8722, 0]], "relaxed_in": "r²SCAN", "starting_structure": "a guess, made by putting other elements into another crystal's structure, and relaxing or resizing it with learned potentials"}, "ground_state": {"method": "r²SCAN", "program": "our DFT code", "energy_above_hull_meV_per_atom": 29, "magnetic_order": "none"}, "run_times": {"this_property": ["Our DFT code, r²SCAN single point with Bader charges (16 atoms, 288 k-points): 38 s on 4 vCPUs (AMD EPYC)."]}}